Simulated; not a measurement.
{"formula": "FrIn5S8", "space_group": "C2/m", "property": "effective masses", "method": {"name": "r²SCAN without spin–orbit coupling or phonons, as the bare bands' conductivity masses, averaged over each edge's carriers at 300 K", "program": "The DFT code and BoltzTraP2 26.3.1", "known_error": "In our tests against HSE06 with spin–orbit coupling, r²SCAN's mean masses were 8% off for the electrons of 12 semiconductors and 13% off for the holes of nine, which were mostly too light."}, "notes": ["A carrier's mass is the harmonic mean over directions.", "The distance to the next band is the least at one k-point, among the states within 0.1 eV of the edge.", "Coordinates of k are in the reciprocal axes of the conventional cell.", "The remaining notes are on the crystal's structure and ground state.", "Nearly all the compounds of Fr from which the hull is built are copies of like elements' compounds, so a missing competing phase is likelier than usual.", "The gap in r²SCAN is typically 20 to 30% too narrow, by our tests."], "structure": {"cell": {"a": 19.224, "b": 3.896, "c": 9.419, "beta": 102.38}, "sites": [["Fr", "2a", 0, 0, 0], ["In", "2d", 0, 0.5, 0.5], ["In", "4i", 0.1519, 0, 0.4383], ["In", "4i", 0.2094, 0, 0.8403], ["S", "4i", 0.0814, 0, 0.6393], ["S", "4i", 0.2642, 0, 0.347], ["S", "4i", 0.3325, 0, 0.0168], ["S", "4i", 0.42, 0, 0.6901]], "relaxed_in": "r²SCAN", "starting_structure": "a guess, made by putting other elements into another crystal's structure, with its cell estimated from like compounds, by learned potentials and a fit to DFT's volumes"}, "values": {"electron_mass_mₑ": 0.21, "electron_masses_by_direction_mₑ": {"at 15° from [101]": 0.25, "across that direction": 0.19}, "electron_density_of_states_mass_mₑ": 0.2, "effective_density_of_conduction_states_at_300_K_per_cm3": 2.2e+18, "conduction_bottom_at": "Γ", "distance_to_the_next_conduction_band_eV": 0.79, "hole_mass_mₑ": 1.5, "hole_masses_by_direction_mₑ": {"at 15° from [10−1]": 0.94, "along b": 1.6, "at 24° from [101]": 2.9}, "hole_density_of_states_mass_mₑ": 3.4, "effective_density_of_valence_states_at_300_K_per_cm3": 1.6e+20, "valence_top_at": "near k = (0.99, 0.28, −0.02)", "distance_to_the_next_valence_band_eV": 0.03}, "ground_state": {"method": "r²SCAN", "program": "dft", "energy_above_hull_meV_per_atom": 0, "magnetic_order": "none"}, "run_times": {"this_property": ["r²SCAN single point with band energies, 6 runs (14 atoms, 24 k-points): from 8 s (bands at 60 k-points) to 42 s (bands at 264 k-points) on 16 vCPUs, summing to 2.2 min.", "r²SCAN single point with band energies (14 atoms, 24 k-points, bands at 1 k-point): 22 s on 4 vCPUs (Intel Xeon).", "BoltzTraP2, band interpolation and Boltzmann transport (14 atoms, 9 bands, 738 irreducible k-points): 32 s on 4 vCPUs (AMD EPYC).", "Together these used 39 vCPU-minutes."]}}